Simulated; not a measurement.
{"title": "Ordered monolayers of R–PO(OH)₂ (R = pentafluorophenyl) on bare rutile SnO₂(110)", "method": "Plane-wave PAW DFT in VASP 6.6.1, at 0 K with no vibrations. rev-vdW-DF2 relaxed the structures, and r²SCAN+rVV10, optB88-vdW and BEEF-vdW are single points on those. The three vdW-DFs use VASP's recommended PAW datasets at 500 eV, and r²SCAN+rVV10 harder ones at 600 eV. The single points have real-space projectors, a dipole correction and on a metal a finer mesh of k-points than the relaxations. Smearing is Gaussian, of 0.15 eV on a metal and otherwise 0.03, and energies are extrapolated to none. At each density, rigid molecules with extended chains were packed from random starts, the learned potential PET-MAD-S with D3 relaxed and varied the best of those, and DFT relaxed the lowest few. The free molecule is the lowest of up to four conformers, with its chain extended. A second search on the potential began from the lowest arrangements of the heads and their protons that it had found with ethyl tails.", "known_errors": "This kind of calculation missed our marks against measured monolayers, each of which was compared at its measured density, or else at the one with the lowest energy per molecule. For 33 layers the change of work function was off by 0.5 to 0.6 eV (69 to 87%, by the functional), mostly too negative, which is about as poor as guessing one value. Only 8 of those were measured from a clean face, and there rev-vdW-DF2 was off by 0.4 eV (56%). The tilts of 22 were off by 23° (109%), mostly too large. The thicknesses of 13 were off by 18%, and the densities of 18 by 19%, both mostly too small. The energies are unchecked. A second, harder search of 55 random layers found a packing over 0.1 eV lower for 3 of them, by up to 0.3 eV (16%). It moved their changes of work function, which depend strongly on the packing, by about 0.14 eV (12%) on average, and by up to 1.6 eV. Finer k-points moved 16 layers' energies by at most 0.02 eV (0.3% on average). The layer is a perfect crystal with at most three molecules in its cell, on a flat face. So small a cell can space the heads unevenly, which overstates a layer's crowding. A real layer has disordered chains, domains and pinholes, and may rebuild the face, as thiolates do on Cu, Ag and Au by binding adatoms. The search started from the stated form of the head, with acidic protons free to move, so another form may be lower. No barrier to forming the layer, or to its falling apart, was calculated. The energies leave out the entropy that a gas loses on binding, and any solvent, so they don't by themselves say which density forms. ", "face": {"name": "bare rutile SnO₂(110)", "made": "The slab was cut from the bulk crystal, with 4 trilayers, of which the lowest 2 are held. Its back is bare and relaxed. It keeps the lattice constants of r²SCAN+rVV10, and was relaxed again in each layer's own cell.", "caveat": "Binding on this face changes with the number of layers. On the bare slab, split water is bound about 0.1 eV (6%) more weakly than with five or six."}, "molecule": {"formula": "C₆H₂F₅O₃P", "smiles": "OP(=O)(O)c1c(F)c(F)c(F)c(F)c1F", "R": "pentafluorophenyl"}, "equation": "R–PO(OH)₂ → RPO₃H* + H*", "notation": "* marks what is on the face, and a negative energy is downhill from the clean face and the gas. The H* is on one of the face's anions. A tilt is from the face's normal, and the thickness runs from the clean face's highest atom to each molecule's highest, both other than H, and is averaged over the cell's molecules. The change of work function is that of the vacuum level over the face, against that under the slab. It leaves out band bending.", "layers": [{"molecules_per_nm²": 3.11, "area_per_molecule_Å²": 32.2, "molecules_in_the_cell": 2, "k_points": "2×3", "energy_of_the_equation_per_molecule_eV": {"rev-vdW-DF2": -3.49, "r²SCAN+rVV10": -4.01, "optB88-vdW": -3.81, "BEEF-vdW": -2.98}, "energy_per_area_in_rev-vdW-DF2_eV_per_nm²": -10.9, "change_of_work_function_eV": {"rev-vdW-DF2": -0.09, "r²SCAN+rVV10": -0.13, "optB88-vdW": -0.07, "BEEF-vdW": 0.02}, "tilt_of_each_tail_degrees": [43, 33], "thickness_Å": 6.4, "each_molecule's_bonds_to_the_face_Å": ["O–Sn 2.06", "O–Sn 2.10, O–Sn 2.12"], "packings_relaxed_with_the_potential": 479, "DFT's_other_packings_above_it_eV_per_molecule": [0.02, 0.05], "notes_on_the_results": {"doubts": ["Protons moved as it relaxed. In each cell the molecules have given 3 to the face, where by the equation they give 2. The values are of the relaxed structure."]}}, {"molecules_per_nm²": 2.33, "area_per_molecule_Å²": 42.9, "molecules_in_the_cell": 1, "k_points": "3×3", "energy_of_the_equation_per_molecule_eV": {"rev-vdW-DF2": -3.97, "r²SCAN+rVV10": -4.57, "optB88-vdW": -4.23, "BEEF-vdW": -3.42}, "energy_per_area_in_rev-vdW-DF2_eV_per_nm²": -9.2, "change_of_work_function_eV": {"rev-vdW-DF2": -0.03, "r²SCAN+rVV10": -0.06, "optB88-vdW": -0.01, "BEEF-vdW": 0.08}, "tilt_of_each_tail_degrees": [40], "thickness_Å": 6.0, "each_molecule's_bonds_to_the_face_Å": ["O–Sn 2.05, O–Sn 2.07"], "packings_relaxed_with_the_potential": 209, "DFT's_other_packings_above_it_eV_per_molecule": [0.07, 0.21], "notes_on_the_results": {"doubts": ["Protons moved as it relaxed. In each cell the molecules have given 2 to the face, where by the equation they give 1. The values are of the relaxed structure."]}}, {"molecules_per_nm²": 1.86, "area_per_molecule_Å²": 53.7, "molecules_in_the_cell": 2, "k_points": "1×3", "energy_of_the_equation_per_molecule_eV": {"rev-vdW-DF2": -4.02, "r²SCAN+rVV10": -4.64, "optB88-vdW": -4.27, "BEEF-vdW": -3.46}, "energy_per_area_in_rev-vdW-DF2_eV_per_nm²": -7.5, "change_of_work_function_eV": {"rev-vdW-DF2": -0.04, "r²SCAN+rVV10": -0.07, "optB88-vdW": -0.03, "BEEF-vdW": 0.06}, "tilt_of_each_tail_degrees": [41, 41], "thickness_Å": 5.9, "each_molecule's_bonds_to_the_face_Å": ["O–Sn 2.05, O–Sn 2.08", "O–Sn 2.05, O–Sn 2.06"], "packings_relaxed_with_the_potential": 478, "DFT's_other_packings_above_it_eV_per_molecule": [0.06, 0.08], "notes_on_the_results": {"doubts": ["Protons moved as it relaxed. In each cell the molecules have given 4 to the face, where by the equation they give 2. The values are of the relaxed structure."]}}], "between_the_densities": {"molecules_per_nm²_with_the_lowest_energy_per_molecule": {"rev-vdW-DF2": 1.86, "r²SCAN+rVV10": 1.86, "optB88-vdW": 1.86, "BEEF-vdW": 1.86}, "one_density_is_within_0.05_eV_of_the_lowest_in_every_method": true, "energy_of_each_added_molecule_eV": {"from 1.86 to 2.33 per nm²": {"rev-vdW-DF2": -3.8, "r²SCAN+rVV10": -4.3, "optB88-vdW": -4.1, "BEEF-vdW": -3.3}, "from 2.33 to 3.11 per nm²": {"rev-vdW-DF2": -2.1, "r²SCAN+rVV10": -2.4, "optB88-vdW": -2.6, "BEEF-vdW": -1.6}}, "note": "An added molecule's energy is a small difference between two layers, which magnifies their errors several times."}, "structure_of_one_layer": {"molecules_per_nm²": 3.11, "cell_Å": [[7.864, 5.499, 0.0], [-3.845, 5.499, 0.0], [0.0, 0.0, 42.0]], "atoms_Å": ["O 5.94 8.25 1.00 held", "Sn 7.86 5.50 2.57 held", "Sn -0.61 3.67 2.16 held", "O 0.59 1.94 2.29 held", "O -1.82 5.39 2.29 held", "O 5.94 8.25 3.62 held", "O 7.86 5.50 4.56 held", "Sn 5.94 8.25 5.63 held", "Sn 1.31 0.92 5.90 held", "O -1.37 4.74 5.74 held", "O 0.14 2.59 5.75 held", "O 7.86 5.50 7.17 held", "O 5.93 8.25 7.78", "Sn 7.86 5.50 9.26", "Sn -0.62 3.67 9.10", "O 0.56 1.98 9.17", "O -1.80 5.35 9.19", "O 5.95 8.24 10.48", "O 4.02 11.02 11.32", "Sn 5.93 8.25 12.57", "Sn 1.29 0.91 12.69", "O -1.35 4.75 12.59", "O 0.14 2.62 12.68", "O 7.86 5.44 13.97", "O 0.70 4.58 1.00 held", "Sn 2.62 1.83 2.57 held", "Sn 2.01 5.50 2.16 held", "O 3.22 3.77 2.29 held", "O 0.80 7.23 2.29 held", "O 0.70 4.58 3.62 held", "O 2.62 1.83 4.56 held", "Sn 0.70 4.58 5.63 held", "Sn 3.93 2.75 5.90 held", "O 1.25 6.58 5.74 held", "O 2.76 4.42 5.75 held", "O 2.62 1.83 7.17 held", "O 0.70 4.59 7.77", "Sn 2.61 1.83 9.24", "Sn 2.01 5.50 9.11", "O 3.18 3.81 9.20", "O 0.82 7.19 9.22", "O 0.69 4.57 10.44", "O -1.29 7.33 11.31", "Sn 0.70 4.60 12.51", "Sn 3.91 2.77 12.53", "O 1.24 6.59 12.44", "O 2.75 4.43 12.45", "O 2.62 1.93 13.96", "O 3.32 6.41 1.00 held", "Sn 5.24 3.67 2.57 held", "Sn 4.63 7.33 2.16 held", "O 5.84 5.60 2.29 held", "O 3.42 9.06 2.29 held", "O 3.32 6.41 3.62 held", "O 5.24 3.67 4.56 held", "Sn 3.32 6.42 5.63 held", "Sn 6.55 4.58 5.90 held", "O 3.87 8.41 5.74 held", "O 5.38 6.25 5.75 held", "O 5.24 3.67 7.17 held", "O 3.31 6.42 7.78", "Sn 5.24 3.67 9.24", "Sn 4.63 7.34 9.12", "O 5.81 5.65 9.18", "O 3.45 9.02 9.20", "O 3.33 6.42 10.45", "O 1.41 9.22 11.28", "Sn 3.31 6.41 12.55", "Sn 6.56 4.58 12.64", "O 3.87 8.39 12.56", "O 5.37 6.26 12.64", "O 5.18 3.67 13.90", "O 6.63 6.25 15.92", "P 6.52 7.76 15.88", "O 5.86 8.36 14.63", "O 7.96 8.36 16.09", "C 5.51 8.39 17.25", "C 4.96 7.61 18.26", "F 5.19 6.28 18.32", "C 4.17 8.16 19.27", "F 3.62 7.37 20.21", "C 3.96 9.54 19.31", "F 3.22 10.08 20.29", "C 4.53 10.35 18.33", "F 4.39 11.69 18.41", "C 5.27 9.77 17.31", "F 5.78 10.59 16.36", "H 8.23 9.14 15.51", "O 0.84 7.20 15.55", "P 1.72 5.98 15.35", "O 3.05 6.30 14.62", "O 0.92 4.82 14.61", "C 2.12 5.22 16.95", "C 3.29 4.49 17.18", "F 4.28 4.48 16.26", "C 3.51 3.77 18.35", "F 4.68 3.12 18.54", "C 2.54 3.75 19.34", "F 2.74 3.05 20.47", "C 1.36 4.48 19.16", "F 0.41 4.46 20.11", "C 1.17 5.20 17.99", "F -0.00 5.86 17.87", "H 3.17 1.62 14.75", "H 5.26 3.09 14.72", "H 7.36 5.83 14.92"]}, "run_times": ["rev-vdW-DF2 relaxation of a molecule in VASP, with the learned potential PET-MAD-S choosing the steps, 3 runs (17 atoms): 539 to 805 s each on 32 vCPUs (AMD EPYC).", "single points of a molecule in VASP, in rev-vdW-DF2, optB88-vdW, BEEF-vdW (17 atoms): 425 s on 32 vCPUs (AMD EPYC).", "single points of a molecule in VASP, in r²SCAN+rVV10 (17 atoms): 292 s on 32 vCPUs (AMD EPYC).", "search over packings with the learned potential PET-MAD-S and D3, 20 runs (98 to 154 atoms): 823 to 2,186 s each on 32 vCPUs (AMD EPYC, Intel Xeon).", "rev-vdW-DF2 relaxation in VASP, with the learned potential PET-MAD-S choosing the steps, 16 runs (65 to 154 atoms): 542 to 4,777 s each on 32 vCPUs (AMD EPYC, Intel Xeon).", "single points in VASP, in rev-vdW-DF2, optB88-vdW, BEEF-vdW, 5 runs (65 to 154 atoms): 798 to 4,463 s each on 32 vCPUs (AMD EPYC).", "single points in VASP, in r²SCAN+rVV10, 6 runs (48 to 154 atoms): 1,171 to 5,840 s each on 32 vCPUs (AMD EPYC, Intel Xeon).", "single points in VASP, in rev-vdW-DF2, with spin, 3 runs (65 to 154 atoms): 497 to 2,417 s each on 32 vCPUs (Intel Xeon).", "search over packings with the learned potential PET-MAD-S and D3, 10 runs (61 to 65 atoms): 212 to 390 s each on 16 vCPUs (AMD EPYC, Intel Xeon).", "rev-vdW-DF2 relaxation in VASP, with the learned potential PET-MAD-S choosing the steps, 3 runs (48 atoms): 710 to 945 s each on 16 vCPUs (AMD EPYC).", "single points in VASP, in rev-vdW-DF2, optB88-vdW, BEEF-vdW (48 atoms): 855 s on 16 vCPUs (Intel Xeon)."]}